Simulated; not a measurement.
{"material": "P-42₁c Pd₄Se(110) on P-4m2 Si₃Ge(112) [diamond structure (110)]", "family": "metals on semiconductors and insulators", "design": {"substrate": "Si3Ge", "film": "Pd4Se", "fit": 1}, "method": "One abrupt interface between two stoichiometric slabs in vacuum, at 0 K, with the film strained to the substrate. Indices are on the axes of each space group's standard setting. Each crystal was relaxed beforehand in r²SCAN+rVV10 in VASP. The learned potential PET-MAD ranked its faces and endings, and with D3 chose the arrangement, and but for magnetic metals and some other magnets set the film's thinning and inner displacements and each slab's far face, which DFT holds as they are. r²SCAN+rVV10 in our DFT code (PAW, 480 eV, dipole correction) relaxed up to 6 Å on each side of the interface, and the same atoms of each slab alone, for up to three pairs of endings. The values are those of the pair with the highest work of separation less the cost of its two cuts, which is the potential's less what the bare slabs gain in DFT. Band edges are those of the unstrained bulk crystals in HSE06, plus any spin–orbit shift from r²SCAN in VASP, lined up by the atoms' potentials in each slab's middle, and followed to the interface along any field there.", "check_against_measurements": {"summary": "The barriers were compared with published measurements on 249 pairs, whatever face was measured and with a pair's two barriers related by its measured gap, and were 0.45 eV off for electrons and 0.53 for holes (root mean square), with the largest misses on wide gaps. Their differences between two substrates under one metal beat predicting none, though for electrons only narrowly without the gaps of over 5 eV, but those between two metals on one substrate didn't: they were 0.44 eV off against 0.38, though 70% of those measured at 0.2 eV or more had the right sign. The works were compared with those of 62 pairs, mostly from liquid drops on ceramics or glass and then raised by 28% (the median by which the solid metals' calculated surface energies exceed their liquids' measured surface tensions), and were 0.76 J/m² too high on average, most of all on nitrides, SiC and diamond, and their differences were worse than predicting none (1.04 against 0.54 J/m²). The dipole is unchecked. Where two metals' barriers were calculated to differ by 0.65 eV or more, the measured difference was typically a third of that, so a ranking of metals is the calculation's, and may not hold in real contacts. The 25 electron barriers that were calculated at 0.6 eV or less, with 1.5 eV or more for holes, were 0.5 eV too low on average. About a fifth of the library was added after this comparison: most of its magnets, ordered alloys and semimetals, every crystal of over 24 atoms, and those with Pr, Nd or a noble gas. Eleven electron barriers with those metals, seven of them Cr's, were then 0.77 eV off, or 0.43 without Cr on BN, which was 2.2 eV too low. Three more were stopped unfinished.", "properties": {"electron barrier": {"bar": "missed, with an error in a change of substrate of 0.63 eV, against a bar of 0.40 and 1.31 for predicting no change", "least_change_taken_as_resolved": "0.65 eV"}, "hole barrier": {"bar": "missed, with an error in a change of substrate of 0.80 eV, against a bar of 0.40 and 1.71 for predicting no change", "least_change_taken_as_resolved": "0.8 eV"}}, "failed": {"a barrier's change between two metals on one substrate": "an error of 0.44 eV, against a bar of 0.40 and 0.38 for predicting no change", "work of separation": "an error in a change of 1.04 J/m², against a bar of 0.45 and 0.54 for predicting no change"}}, "known_limit": "Against measurements of liquid metals on crystals with a gap, this method's works of separation did worse than predicting no change. They are those of ideal, clean faces, and can be many times the measured ones, above all on diamond, SiC and nitrides.", "warnings": ["Si₃Ge is a small ordered cell, which stands for a crystal whose mixed atoms are usually disordered. Its gap and band edges may differ from a random one's by a few tenths of an eV.", "Nothing tests how far the two crystals would react in time, or whether this interface could be grown. Other faces, endings or oxygen contents can give very different values."], "caution": "Some of these results are doubtful; see the notes after them.", "substrate": {"formula": "Si3Ge", "space_group": "P-4m2", "lattice_lengths_A": [3.868, 3.868, 5.496], "face": "(112)", "cells_in_the_ending": 1, "outer_planes_before_relaxing": "Si₃Ge, Si₃Ge at 2.0 Å", "on_the_relaxed_bare_face": "each element's outermost atom lies at a depth of 0.0 Å for Ge and 0.3 Å for Si", "hse06_gap_eV": 0.82, "r2scan_rvv10_gap_without_spin_orbit_coupling_eV": 0.47, "spin_orbit_coupling_included": true, "bare_ionisation_energy_eV": 5.25, "bare_electron_affinity_eV": 4.43}, "film": {"formula": "Pd4Se", "space_group": "P-42_1c", "lattice_lengths_A": [5.255, 5.255, 5.677], "face": "(110)", "cells_in_the_ending": 1, "outer_planes_before_relaxing": "Pd₂, Pd₂ at 0.8 Å, Pd₂ at 1.7 Å, Se₂ at 2.2 Å", "on_the_relaxed_bare_face": "each element's outermost atom lies at a depth of 0.0 Å for Pd and 2.0 Å for Se", "note": "The lattice lengths are the unstrained crystal's, and the bare levels the strained film's.", "bare_work_function_eV": 4.78}, "fit": "1 cell of Pd₄Se(110) on 1 of Si₃Ge(112), with [001] along [1-10], in 42.4 Å² and 92 atoms; the film is strained by +4.3% and −3.6% in the plane and +0.2% along its normal", "values": {"electron_barrier_eV": 0.47, "hole_barrier_eV": 0.36, "work_of_separation_J_per_m2": 3.61, "shortest_distance_across_A": 2.27, "interface_dipole_eV": -0.11}, "standard_errors": {}, "definitions": {"electron_barrier_eV": "The substrate's conduction edge less the Fermi level.", "hole_barrier_eV": "The Fermi level less the substrate's valence edge.", "work_of_separation_J_per_m2": "The energy to part the interface into two relaxed slabs, with the film still strained.", "shortest_distance_across_A": "The shortest distance between an atom of the substrate and one of the film.", "interface_dipole_eV": "How far joining raises the film's levels against the substrate's, from where a common vacuum level puts them."}, "search": ["the learned potential PET-MAD, with D3's dispersion, relaxed 48 placings of 3 pairs of endings, and has a work of separation of 3.58 J/m² for this one", "Si₃Ge ends, before relaxing and in one cell of its face, in Si₃Ge, Si₃Ge at 2.0 Å", "Pd₄Se ends, before relaxing and in one cell of its face, in Pd₂, Pd₂ at 0.8 Å, Pd₂ at 1.7 Å, Se₂ at 2.2 Å", "Si₃Ge's indices are on its ordered cell's axes, and its (112) is the (110) face of its parent diamond structure", "the far face of Si₃Ge, away from the interface, is capped with hydrogen, which the count of atoms includes"], "other_endings": ["in the same DFT with Pd₄Se ending in Pd₂, Pd₂ at 1.0 Å, Se₂ at 1.5 Å, Pd₂ at 2.0 Å, which ranks 0.58 J/m² behind: electron barrier 0.56 eV, hole barrier 0.27 eV, dipole −0.18 eV and work of separation 2.95 J/m², with a bare work function of 4.81 eV for Pd₄Se and Pd–Si nearest across (its joined cell's furthest atom, of Pd, moved 1.17 Å; less sure, for states deep in a bare slab's gap and a rearranged bare slab)", "in the same DFT with Pd₄Se ending in Pd₂, Se₂ at 0.5 Å, Pd₂ at 1.0 Å, Pd₂ at 2.0 Å, which ranks 1.35 J/m² behind: electron barrier 0.33 eV, hole barrier 0.49 eV, dipole +0.22 eV and work of separation 2.25 J/m², with a bare work function of 4.97 eV for Pd₄Se and Pd–Si nearest across (its joined cell's furthest atom, of Se, moved 0.97 Å; less sure, for states deep in a bare slab's gap)"], "bonding": "shortest distance across 2.27 Å (Pd–Si, the film's atom first); contacts within 1.17 times their covalent radii and 0.7 Å of both atoms' shortest: Pd–Si 21.2 per nm² at 2.27–2.50 Å, Pd–Ge 9.4 per nm² at 2.45–2.96 Å", "structure": {"cell_A": [[5.47, 0.0, 0.0], [0.0, 7.754, 0.0], [0.0, 0.0, 51.2]], "symbols": "Si Ge Si Si Si Ge Si Si Si Ge Si Si Si Ge Si Si Si Ge Si Si Si Ge Si Si Si Ge Si Si Si Ge Si Si Si Ge Si Si Si Ge Si Si Si Ge Si Si Si Ge Si Si H H H H Pd Pd Se Se Pd Pd Pd Pd Pd Pd Pd Pd Se Se Pd Pd Pd Pd Pd Pd Pd Pd Se Se Pd Pd Pd Pd Pd Pd Pd Pd Se Se Pd Pd Pd Pd Pd Pd", "substrate_atoms": 52, "positions_from_the_learned_potential_A": [[1.41, 3.8, 8.05], [2.72, 5.78, 8.07], [2.72, 1.87, 8.09], [1.35, 7.72, 8.09], [4.11, 1.85, 9.97], [0.01, 3.82, 9.98], [5.47, 7.69, 10.0], [4.1, 5.77, 10.01], [1.37, 7.66, 11.9], [2.73, 1.87, 11.92], [2.74, 5.75, 11.93], [1.37, 3.84, 11.95], [4.1, 5.72, 13.84], [0.0, 7.68, 13.86], [0.0, 3.8, 13.86], [4.1, 1.89, 13.88], [1.37, 3.79, 15.78], [2.74, 5.75, 15.8], [2.74, 1.88, 15.8], [1.37, 7.71, 15.82], [4.1, 1.86, 17.72], [0.0, 3.82, 17.74], [0.0, 7.7, 17.74], [4.1, 5.78, 17.76], [1.37, 7.69, 19.66], [2.74, 1.89, 19.68], [2.74, 5.77, 19.68], [1.37, 3.85, 19.7], [4.1, 5.76, 21.6], [0.0, 7.72, 21.62], [0.0, 3.84, 21.62], [4.1, 1.92, 21.63], [1.37, 3.83, 23.53], [2.74, 5.79, 23.55], [2.74, 1.91, 23.55], [1.37, 7.75, 23.57], [4.11, 1.86, 25.46], [5.43, 3.83, 25.48], [0.01, 7.73, 25.49], [4.12, 5.83, 25.51], [1.32, 7.74, 27.43], [2.8, 1.86, 27.44], [2.68, 5.81, 27.36], [1.43, 3.83, 27.34], [3.45, 5.46, 29.54], [0.25, 0.18, 29.62], [0.85, 4.05, 29.55], [3.73, 1.61, 29.67], [0.53, 3.8, 6.84], [3.62, 5.8, 6.83], [3.58, 1.84, 6.86], [0.48, 7.72, 6.87], [4.27, 0.97, 44.37], [1.54, 0.23, 44.37], [0.67, 2.59, 44.24], [3.4, 6.37, 44.25], [4.28, 4.13, 43.56], [1.55, 4.84, 43.56], [2.51, 2.12, 42.61], [5.24, 6.84, 42.61], [2.56, 6.92, 41.91], [5.29, 2.04, 41.91], [4.29, 4.84, 40.88], [1.55, 4.12, 40.88], [0.7, 6.44, 40.39], [3.43, 2.52, 40.39], [4.28, 0.21, 39.88], [1.54, 0.99, 39.88], [2.6, 5.85, 38.93], [5.34, 3.1, 38.93], [2.61, 3.1, 38.14], [5.34, 5.86, 38.14], [4.3, 0.98, 37.21], [1.56, 0.22, 37.21], [0.69, 2.54, 36.67], [3.42, 6.42, 36.67], [4.3, 4.1, 36.14], [1.56, 4.85, 36.14], [2.61, 1.96, 35.26], [5.37, 7.0, 35.28], [2.72, 6.98, 34.35], [5.37, 1.93, 34.41], [4.27, 4.67, 33.36], [1.51, 3.98, 33.39], [0.68, 6.29, 33.17], [3.37, 2.35, 33.02], [4.56, 0.23, 32.33], [2.01, 0.94, 31.14], [2.6, 6.17, 31.56], [5.39, 2.71, 31.14], [2.79, 3.58, 30.76], [5.37, 5.77, 30.74]], "relaxed_positions_A": [[1.41, 3.8, 8.05], [2.72, 5.78, 8.07], [2.72, 1.87, 8.09], [1.35, 7.72, 8.09], [4.11, 1.85, 9.97], [0.01, 3.82, 9.98], [5.47, 7.69, 10.0], [4.1, 5.77, 10.01], [1.37, 7.66, 11.9], [2.73, 1.87, 11.92], [2.74, 5.75, 11.93], [1.37, 3.84, 11.95], [4.1, 5.72, 13.84], [0.0, 7.68, 13.86], [0.0, 3.8, 13.86], [4.1, 1.89, 13.88], [1.37, 3.79, 15.78], [2.74, 5.75, 15.8], [2.74, 1.88, 15.8], [1.37, 7.71, 15.82], [4.1, 1.86, 17.72], [0.0, 3.82, 17.74], [0.0, 7.7, 17.74], [4.1, 5.78, 17.76], [1.37, 7.69, 19.66], [2.74, 1.89, 19.68], [2.74, 5.77, 19.68], [1.37, 3.85, 19.7], [4.1, 5.76, 21.6], [0.0, 7.72, 21.62], [0.0, 3.84, 21.62], [4.1, 1.92, 21.63], [1.37, 3.83, 23.53], [2.74, 5.79, 23.55], [2.74, 1.91, 23.55], [1.37, 7.75, 23.57], [4.11, 1.87, 25.46], [5.43, 3.84, 25.46], [0.01, 7.73, 25.49], [4.11, 5.84, 25.52], [1.31, 7.75, 27.46], [2.8, 1.87, 27.45], [2.7, 5.83, 27.4], [1.43, 3.84, 27.32], [3.5, 5.44, 29.59], [0.24, 0.21, 29.66], [0.79, 4.04, 29.53], [3.69, 1.58, 29.7], [0.53, 3.8, 6.84], [3.62, 5.8, 6.83], [3.58, 1.84, 6.86], [0.48, 7.72, 6.87], [4.29, 0.97, 44.39], [1.56, 0.23, 44.39], [0.69, 2.59, 44.27], [3.42, 6.37, 44.27], [4.3, 4.13, 43.59], [1.57, 4.84, 43.58], [2.53, 2.12, 42.63], [5.26, 6.84, 42.63], [2.58, 6.92, 41.93], [5.31, 2.04, 41.93], [4.31, 4.83, 40.91], [1.57, 4.12, 40.9], [0.72, 6.43, 40.41], [3.45, 2.52, 40.41], [4.3, 0.21, 39.91], [1.56, 0.99, 39.9], [2.62, 5.85, 38.95], [5.36, 3.1, 38.95], [2.63, 3.1, 38.16], [5.36, 5.86, 38.17], [4.32, 0.98, 37.23], [1.58, 0.22, 37.23], [0.71, 2.54, 36.7], [3.44, 6.42, 36.7], [4.32, 4.1, 36.16], [1.58, 4.85, 36.16], [2.63, 1.97, 35.29], [5.39, 7.01, 35.31], [2.72, 7.0, 34.39], [5.38, 1.97, 34.45], [4.28, 4.68, 33.41], [1.53, 3.97, 33.43], [0.7, 6.27, 33.21], [3.38, 2.32, 33.03], [4.62, 0.22, 32.41], [1.99, 0.9, 31.21], [2.67, 6.12, 31.62], [5.38, 2.72, 31.14], [2.73, 3.55, 30.77], [5.43, 5.77, 30.79]], "largest_force_eV_per_A": 0.021}, "notes_on_the_results": {"warnings": ["Alone, the slab of Si₃Ge has states deep in its gap, as a face that isn't fully reconstructed does. Its bare levels, the dipole and the work may therefore be far from a real surface's, and so may the line-up where the crystals hardly bond.", "The joined cell has rearranged, moving an atom of Pd in Pd₄Se by 1.3 Å, and another search could end elsewhere."]}, "run_times": ["structure search with the learned potential PET-MAD and D3 (92 atoms): 354 s on 16 vCPUs (AMD EPYC).", "r²SCAN+rVV10 potentials and edges of a bulk crystal in our DFT code (4 atoms): 4 s on 16 vCPUs (AMD EPYC).", "HSE06 band edges of a bulk crystal in our DFT code (4 atoms): 7 s on 16 vCPUs (AMD EPYC).", "r²SCAN+rVV10 relaxation of a slab in our DFT code, 7 runs (40 to 92 atoms): 82 to 269 s each on 16 vCPUs (AMD EPYC).", "r²SCAN+rVV10 single point of a slab in our DFT code, 7 runs (40 to 92 atoms): 46 to 343 s each on 16 vCPUs (AMD EPYC, Intel Xeon)."]}